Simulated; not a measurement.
{"series": "Diffusion of C in place of Si, with one Si vacancy, along interfaces of NiSi2 (fluorite)", "what_changes": "the liner or cap", "about": "These values are gathered from the members' own records, and the series may have further members that aren't given here. A pair of members is compared in the methods that have both. The methods disagree on it if two put it in opposite orders, each by more than any stated margin, and it's otherwise too close to tell if one is within that margin. Signs are counted likewise. A percentage is null where the mean size is within the margin. Agreement between methods doesn't show that they're right.", "quantities": [{"quantity": "migration barrier in the easiest direction, in eV", "methods_and_checks": ["r²SCAN forms and saddles in the DFT code, from a learned potential's search, with the other methods as single points on those structures, scaled to their own lattices. They're at 0 K, with one defect in a small periodic cell. Each migration barrier counts from the lowest state in its own cell, so an interface that binds the mover can have a higher one than the crystal and still carry more. A migration barrier leaves out the cost of forming the defect. Antisites weren't sought beside a guest, while one of the host's own defects stands for any small group that was found with that atom less or more. Guests weren't tried inside the liner or cap. This sort missed its lab check, of activation energies along wires' interfaces. Differences between liners or caps were off by 0.39 eV, or 128% of their measured size. Real liners and caps are often amorphous, and ours are crystals. "], "members": [{"member": "coincidence interface of Si-terminated NiSi2(111) with O-terminated α-quartz SiO2(0001)", "note": "In the perfect crystal its lowest form is Ni on Si and an empty site of Si, which in r²SCAN is 1.29 eV under the lowest listed one with no antisite. For C in place of Si, with one Si vacancy, at the interface: in this narrow cell it can travel through its periodic image, by a closed row of displaced atoms or by leaving a part of itself behind, which is no lone defect's route. Such forms, and the hops whose proposed paths do so, were set aside. At the interface a lone Si vacancy's lowest form has antisites in r²SCAN. Those weren't sought systematically beside the guest, so the pair may be only metastable, and its values don't compare with that vacancy's. The clean interface already has Ni on a site of the crystal's Si (4.9 Å from the plane). Sites here are named by their atoms in the clean cell. So a guest or vacancy in such an atom's place is really on the other sublattice, and its binding includes that antisite's removal, while the other element in its place restores the crystal's order.", "r²SCAN": 3.01, "PBEsol": 3.12, "RPBE": 2.5}, {"member": "coincidence interface of Si-terminated NiSi2(111) with Ti-terminated TiN(111)", "note": "In the perfect crystal its lowest form is Ni on Si and an empty site of Si, which in r²SCAN is 0.99 eV under the lowest listed one with no antisite. For C in place of Si, with one Si vacancy, at the interface: at its highest point in either direction the two sides have sheared by 0.4 Å, which one defect couldn't do to a wide interface, so that barrier may depend on the cell's width.", "r²SCAN": 1.56, "PBEsol": 1.58, "RPBE": 1.43}], "agreement": {"margin": 0.05, "all methods": {"on_each_member's_sign": {"agree": 2, "disagree": 0}, "on_each_pair's_order": {"agree": 1, "disagree": 0}}, "PBEsol against r²SCAN": {"on_each_member's_sign": {"agree": 2, "disagree": 0}, "on_each_pair's_order": {"agree": 1, "disagree": 0}, "mean_difference": 0.065, "mean_absolute_difference_as_percent_of_the_mean_size": 2.8, "mean_absolute_difference_in_changes_between_members_as_percent_of_their_mean_size": 6.2}, "RPBE against r²SCAN": {"on_each_member's_sign": {"agree": 2, "disagree": 0}, "on_each_pair's_order": {"agree": 1, "disagree": 0}, "mean_difference": -0.32, "mean_absolute_difference_as_percent_of_the_mean_size": 14.0, "mean_absolute_difference_in_changes_between_members_as_percent_of_their_mean_size": 26.2}}}, {"quantity": "segregation energy of the lowest state, in eV (negative where it's bound)", "methods_and_checks": ["r²SCAN forms and saddles in the DFT code, from a learned potential's search, with the other methods as single points on those structures, scaled to their own lattices. They're at 0 K, with one defect in a small periodic cell. Each migration barrier counts from the lowest state in its own cell, so an interface that binds the mover can have a higher one than the crystal and still carry more. A migration barrier leaves out the cost of forming the defect. Antisites weren't sought beside a guest, while one of the host's own defects stands for any small group that was found with that atom less or more. Guests weren't tried inside the liner or cap. This sort missed its lab check, of activation energies along wires' interfaces. Differences between liners or caps were off by 0.39 eV, or 128% of their measured size. Real liners and caps are often amorphous, and ours are crystals. "], "members": [{"member": "coincidence interface of Si-terminated NiSi2(111) with O-terminated α-quartz SiO2(0001)", "note": "In the perfect crystal its lowest form is Ni on Si and an empty site of Si, which in r²SCAN is 1.29 eV under the lowest listed one with no antisite. For C in place of Si, with one Si vacancy, at the interface: in this narrow cell it can travel through its periodic image, by a closed row of displaced atoms or by leaving a part of itself behind, which is no lone defect's route. Such forms, and the hops whose proposed paths do so, were set aside. For C in place of Si, with one Si vacancy, in the perfect crystal: its lowest form has an atom on another element's site, and might come apart. Such forms weren't sought systematically, so other cells may have one that was missed. In r²SCAN, at the relaxations' settings, it lies 0.67 eV under the lowest relaxed form with none, from which its barriers would be that much lower. Its routes don't pass that form, so its barriers assume equilibrium between the forms, and leaving it may take more. At the interface a lone Si vacancy's lowest form has antisites in r²SCAN. Those weren't sought systematically beside the guest, so the pair may be only metastable, and its values don't compare with that vacancy's. The clean interface already has Ni on a site of the crystal's Si (4.9 Å from the plane). Sites here are named by their atoms in the clean cell. So a guest or vacancy in such an atom's place is really on the other sublattice, and its binding includes that antisite's removal, while the other element in its place restores the crystal's order.", "r²SCAN": -1.16, "PBEsol": -1.39, "RPBE": -1.38}, {"member": "coincidence interface of Si-terminated NiSi2(111) with Ti-terminated TiN(111)", "note": "In the perfect crystal its lowest form is Ni on Si and an empty site of Si, which in r²SCAN is 0.99 eV under the lowest listed one with no antisite. For C in place of Si, with one Si vacancy, at the interface: at its highest point in either direction the two sides have sheared by 0.4 Å, which one defect couldn't do to a wide interface, so that barrier may depend on the cell's width. For C in place of Si, with one Si vacancy, in the perfect crystal: its lowest form has an atom on another element's site, and might come apart. Such forms weren't sought systematically, so other cells may have one that was missed. In r²SCAN, at the relaxations' settings, it lies 0.67 eV under the lowest relaxed form with none, from which its barriers would be that much lower. For C in place of Si, with one Si vacancy, in the perfect crystal: its route in any direction passes a form with an atom on another element's site, and such routes weren't sought systematically.", "r²SCAN": -1.19, "PBEsol": -1.19, "RPBE": -1.27}], "agreement": {"margin": 0.05, "all methods": {"on_each_member's_sign": {"agree": 2, "disagree": 0}, "on_each_pair's_order": {"agree": 0, "disagree": 0, "too_close_to_tell": 1}}, "PBEsol against r²SCAN": {"on_each_member's_sign": {"agree": 2, "disagree": 0}, "on_each_pair's_order": {"agree": 0, "disagree": 0, "too_close_to_tell": 1}, "mean_difference": -0.115, "mean_absolute_difference_as_percent_of_the_mean_size": 9.8, "mean_absolute_difference_in_changes_between_members_as_percent_of_their_mean_size": null}, "RPBE against r²SCAN": {"on_each_member's_sign": {"agree": 2, "disagree": 0}, "on_each_pair's_order": {"agree": 0, "disagree": 0, "too_close_to_tell": 1}, "mean_difference": -0.15, "mean_absolute_difference_as_percent_of_the_mean_size": 12.8, "mean_absolute_difference_in_changes_between_members_as_percent_of_their_mean_size": null}}}, {"quantity": "migration barrier in the easiest direction less the perfect crystal's, in eV", "methods_and_checks": ["r²SCAN forms and saddles in the DFT code, from a learned potential's search, with the other methods as single points on those structures, scaled to their own lattices. They're at 0 K, with one defect in a small periodic cell. Each migration barrier counts from the lowest state in its own cell, so an interface that binds the mover can have a higher one than the crystal and still carry more. A migration barrier leaves out the cost of forming the defect. Antisites weren't sought beside a guest, while one of the host's own defects stands for any small group that was found with that atom less or more. Guests weren't tried inside the liner or cap. This sort missed its lab check, of activation energies along wires' interfaces. Differences between liners or caps were off by 0.39 eV, or 128% of their measured size. Real liners and caps are often amorphous, and ours are crystals. "], "members": [{"member": "coincidence interface of Si-terminated NiSi2(111) with O-terminated α-quartz SiO2(0001)", "note": "In the perfect crystal its lowest form is Ni on Si and an empty site of Si, which in r²SCAN is 1.29 eV under the lowest listed one with no antisite. For C in place of Si, with one Si vacancy, at the interface: in this narrow cell it can travel through its periodic image, by a closed row of displaced atoms or by leaving a part of itself behind, which is no lone defect's route. Such forms, and the hops whose proposed paths do so, were set aside. For C in place of Si, with one Si vacancy, in the perfect crystal: its lowest form has an atom on another element's site, and might come apart. Such forms weren't sought systematically, so other cells may have one that was missed. In r²SCAN, at the relaxations' settings, it lies 0.67 eV under the lowest relaxed form with none, from which its barriers would be that much lower. Its routes don't pass that form, so its barriers assume equilibrium between the forms, and leaving it may take more. At the interface a lone Si vacancy's lowest form has antisites in r²SCAN. Those weren't sought systematically beside the guest, so the pair may be only metastable, and its values don't compare with that vacancy's. The clean interface already has Ni on a site of the crystal's Si (4.9 Å from the plane). Sites here are named by their atoms in the clean cell. So a guest or vacancy in such an atom's place is really on the other sublattice, and its binding includes that antisite's removal, while the other element in its place restores the crystal's order.", "r²SCAN": 1.59, "PBEsol": 1.67}, {"member": "coincidence interface of Si-terminated NiSi2(111) with Ti-terminated TiN(111)", "note": "In the perfect crystal its lowest form is Ni on Si and an empty site of Si, which in r²SCAN is 0.99 eV under the lowest listed one with no antisite. For C in place of Si, with one Si vacancy, at the interface: at its highest point in either direction the two sides have sheared by 0.4 Å, which one defect couldn't do to a wide interface, so that barrier may depend on the cell's width. For C in place of Si, with one Si vacancy, in the perfect crystal: its lowest form has an atom on another element's site, and might come apart. Such forms weren't sought systematically, so other cells may have one that was missed. In r²SCAN, at the relaxations' settings, it lies 0.67 eV under the lowest relaxed form with none, from which its barriers would be that much lower. For C in place of Si, with one Si vacancy, in the perfect crystal: its route in any direction passes a form with an atom on another element's site, and such routes weren't sought systematically.", "r²SCAN": 0.13, "RPBE": 0.15}]}, {"quantity": "activation energy of that mover's dilute flux in the easiest direction less the perfect crystal's, in eV (with the segregation energy counted)", "methods_and_checks": ["r²SCAN forms and saddles in the DFT code, from a learned potential's search, with the other methods as single points on those structures, scaled to their own lattices. They're at 0 K, with one defect in a small periodic cell. Each migration barrier counts from the lowest state in its own cell, so an interface that binds the mover can have a higher one than the crystal and still carry more. A migration barrier leaves out the cost of forming the defect. Antisites weren't sought beside a guest, while one of the host's own defects stands for any small group that was found with that atom less or more. Guests weren't tried inside the liner or cap. This sort missed its lab check, of activation energies along wires' interfaces. Differences between liners or caps were off by 0.39 eV, or 128% of their measured size. Real liners and caps are often amorphous, and ours are crystals. "], "members": [{"member": "coincidence interface of Si-terminated NiSi2(111) with O-terminated α-quartz SiO2(0001)", "note": "In the perfect crystal its lowest form is Ni on Si and an empty site of Si, which in r²SCAN is 1.29 eV under the lowest listed one with no antisite. For C in place of Si, with one Si vacancy, at the interface: in this narrow cell it can travel through its periodic image, by a closed row of displaced atoms or by leaving a part of itself behind, which is no lone defect's route. Such forms, and the hops whose proposed paths do so, were set aside. For C in place of Si, with one Si vacancy, in the perfect crystal: its lowest form has an atom on another element's site, and might come apart. Such forms weren't sought systematically, so other cells may have one that was missed. In r²SCAN, at the relaxations' settings, it lies 0.67 eV under the lowest relaxed form with none, from which its barriers would be that much lower. Its routes don't pass that form, so its barriers assume equilibrium between the forms, and leaving it may take more. At the interface a lone Si vacancy's lowest form has antisites in r²SCAN. Those weren't sought systematically beside the guest, so the pair may be only metastable, and its values don't compare with that vacancy's. The clean interface already has Ni on a site of the crystal's Si (4.9 Å from the plane). Sites here are named by their atoms in the clean cell. So a guest or vacancy in such an atom's place is really on the other sublattice, and its binding includes that antisite's removal, while the other element in its place restores the crystal's order.", "r²SCAN": 0.43, "PBEsol": 0.28, "RPBE": -0.21}, {"member": "coincidence interface of Si-terminated NiSi2(111) with Ti-terminated TiN(111)", "note": "In the perfect crystal its lowest form is Ni on Si and an empty site of Si, which in r²SCAN is 0.99 eV under the lowest listed one with no antisite. For C in place of Si, with one Si vacancy, at the interface: at its highest point in either direction the two sides have sheared by 0.4 Å, which one defect couldn't do to a wide interface, so that barrier may depend on the cell's width. For C in place of Si, with one Si vacancy, in the perfect crystal: its lowest form has an atom on another element's site, and might come apart. Such forms weren't sought systematically, so other cells may have one that was missed. In r²SCAN, at the relaxations' settings, it lies 0.67 eV under the lowest relaxed form with none, from which its barriers would be that much lower. For C in place of Si, with one Si vacancy, in the perfect crystal: its route in any direction passes a form with an atom on another element's site, and such routes weren't sought systematically.", "r²SCAN": -1.06, "RPBE": -1.12}]}]}